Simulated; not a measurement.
{"formula": "RaAgO2", "space_group": "P4/mmm", "property": "orbital make-up of the electronic states", "method": {"name": "r²SCAN, with Löwdin's projections of the states", "program": "our DFT code", "known_error": "In our tests on 61 crystals, our DFT code and VASP agreed within 0.05 eV on a centre and 1 point on a share nine times in ten, but another choice of orbitals often changes a share by 10 to 60% of itself, and typically moves a centre by 0.1 eV, or by 0.3 for an early metal's d and 0.7 for a metal's p."}, "notes": ["Our DFT code projects the states on free atoms' orbitals, made orthogonal by Löwdin's method, and our own script averages over energy, so counts and shares are approximate.", "A shell's centre is the mean energy of the middle 80% of its filled states, over all its element's atoms, and its marks are the means around their 10% and 90% points. Its count includes its share of the bonds, so a formally empty shell has one too.", "What a shell has below the lowest energy that is counted, as in the 2s bands of N, O and F, is left out, so its count can be short.", "Energies are from the Fermi level, and states are counted down to −12 eV. A shell may have gaps between its marks, so its centre is a mean and needn't be a level. Weight in a distant band can pull a mark far out, and the centre too.", "Densities of states are of both spins, and are converged to about 5%, except beside narrow peaks and in dips. Those at the Fermi level are averaged over about 0.1 eV, so beside a steep edge they take in its tail.", "The rest of the states lies in shells that aren't named, such as most elements' outer s, or in no orbital, as between the atoms. Most metals' empty p shells aren't projected on, so their neighbours' counts and shares take in part of that weight.", "The empty d shell of Ra is projected on for the shares, and not for the counts.", "The d shell of Ra is wide enough to take in part of the neighbours' states, so its weight at the Fermi level can be too high.", "The values leave out spin–orbit coupling.", "The remaining notes are on the crystal's structure and ground state.", "Rough estimates, from structures that learned potentials relaxed, put some other structures of this formula higher, and DFT didn't calculate them.", "Nearly all the compounds of Ra from which the hull is built are copies of like elements' compounds, so a missing competing phase is likelier than usual."], "caution": "The crystal's structure or ground state is in some doubt; see the notes after the results.", "values": {"filled_shells": {"Ag 4d": {"electrons_per_atom": 9.4, "centre_eV": -4.08, "lower_mark_eV": -5.3, "upper_mark_eV": -1.8}, "O 2p": {"electrons_per_atom": 5.2, "centre_eV": -2.09, "lower_mark_eV": -5.2, "upper_mark_eV": -0.8}}, "states_at_the_fermi_level_per_eV_per_atom": 0.15, "mean_states_per_eV_per_atom_in_ranges_from_the_fermi_level": {"−1.5 to 0 eV": 1.04, "−0.3 to 0 eV": 0.2, "0 to 0.3 eV": 0.14, "0 to 1.5 eV": 0.12}, "shares_at_the_fermi_level_percent": {"O 2p": 54, "Ag 4d": 34, "Ra 6d": 1, "the rest": 12}, "states_at_the_fermi_level_per_eV_per_atom_of_its_element": {"Ag 4d": 0.21, "Ra 6d": 0.007, "O 2p": 0.17}}, "structure": {"cell": {"a": 4.308, "c": 3.847}, "sites": [["Ag", "1a", 0, 0, 0], ["Ra", "1d", 0.5, 0.5, 0.5], ["O", "2f", 0, 0.5, 0]], "relaxed_in": "r²SCAN", "starting_structure": "a guess, made by putting other elements into another crystal's structure, with its cell estimated from like compounds, by learned potentials and a fit to DFT's volumes"}, "ground_state": {"method": "r²SCAN", "program": "our DFT code", "energy_above_hull_meV_per_atom": 0, "magnetic_order": "none"}, "notes_on_the_results": {"notes": ["Within 1.5 eV of the Fermi level the density of states, per eV and atom and averaged over about 0.1 eV, is highest (1.83) at −1.15 eV. It stays above half of that from −1.73 to −0.63 eV, which reaches beyond those 1.5 eV. Within 1.5 eV of the Fermi level it is lowest (0.10) at +1.40 eV.", "The remaining notes are on the crystal's structure and ground state.", "By the formula's charges, there are holes on its Ag or its anions, which r²SCAN may spread too far. So the real crystal may have moments or a gap, as most other salts with such holes do in our calculations."]}, "run_times": {"this_property": ["Our DFT code, r²SCAN single point with density of states, 2 runs (4 atoms, 576 k-points, 3,825-point k-mesh for the density of states): 21 to 36 s each on 4 vCPUs (Intel Xeon).", "Of these, the runs added for the analysis of the shells (methods run: r²SCAN) used 84 vCPU-seconds.", "Of these, the runs added for the analysis of the Fermi level (methods run: r²SCAN) used 2.4 vCPU-minutes.", "A calculation may also rest on runs that weren't added for it."]}}